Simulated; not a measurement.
{"series": "Thermal ALD from Rh(Me-amd)(CO)2 and Si2H6", "what_changes": "the film or its face", "about": "These values are gathered from the members' own records, and the series may have further members that aren't given here. A pair of members is compared in the methods that have both. The methods disagree on it if two put it in opposite orders, each by more than any stated margin, and it's otherwise too close to tell if one is within that margin. Signs are counted likewise. A percentage is null where the mean size is within the margin. Agreement between methods doesn't show that they're right.", "quantities": [{"quantity": "the lowest temperature at which the precursor by itself goes on depositing its metal, or a carbide, nitride, oxide or phosphide of it, in K", "methods_and_checks": ["Our own mean-field simulations of thermal ALD on one face of the film, every 25 °C from 50 to 650 °C, with rate constants from plane-wave DFT: rev-vdW-DF2's structures and vibrations, and each functional's single points. Doses are 10 Pa of the precursor for 2 s and 100 Pa of each co-reactant for 10 s. optB88-vdW is close kin to rev-vdW-DF2, and RPBE has no dispersion, which can give a molecule a false barrier to landing. The model has only the film's own surface and buries free carbon only where a quantity says so, so it can miss the decomposition that ends a real window. It assumes that by-products never return, so that an uphill cycle can run, that a dose of Si or B limits itself, and that just one layer of a compound film can react in a cycle, and mixes freely. It also assumes that H and a co-reactant's own species don't crowd the precursor's, though in DFT's layers they do. Many windows rest on that, so a note gives rev-vdW-DF2's value with shared crowding where it differs. Each cycle has its own list of steps, whose choice can change a carbon-bearing precursor's growth hundreds of times, and decide whether there is any. A full layer can jam, since a step's products need their whole size in it, which can give a false lack of growth. Growth can be very sensitive to those sizes: making one residue 7% smaller cut one cycle's a hundredfold, and giving fragments that differ only in H their own sizes, in place of one, moved some onsets by over 200 K, in several functionals alike. Growth counts as the film's where it's near its composition, the precursor doesn't go on depositing with its residues, and no one foreign solid stays favoured, with over one atom a nm² of its foreign elements on the face, through all the doses (in unlimited growth, the precursor's) of the last cycle, or of most of the last ones where they swing. One usually is after some dose, so a real film may be impure. Growth doesn't count as self-limited where a longer dose of the precursor, or of a co-reactant with Al or Zn, was found to raise the deposit steeply, to several layers. All four functionals put every checked deposition from a halide, a carbonyl or RuO4 too far uphill, by about half of its enthalpy's mean size, so a lack of growth, or etching, may be false even where they agree. This model missed our pass mark against published processes (70% of each outcome right, and temperatures within 50 K, better than guessing their median and 75% in order). So did an earlier version, whose cases guided its changes. It ran at its own doses, on flat faces, and is fitted to no case, but wasn't built blind to any. Growth counted, self-limited or not, at any temperature that the paper tried, unless one foreign solid stayed favoured. The figures are rev-vdW-DF2's. Its new cases are too few for a pass. Of 6 processes that grew the metal, it grew it in 3, but all of those are just old cases with one more dose. In 6 that grew an oxide or a nitride, it grew no metal, but nothing else either. For 7 precursors, its temperatures of decomposition were a mean 219 K from the published ones (42% of the absolute temperature; +162 K with its sign), or 120 K (23%; +40 K) if their carbon can become graphite, against 85 K for guessing their median. Many of the published ones are only upper bounds, and one is disputed. On the old cases, which are no test of the changes, it grew the metal in 19 of the 24 that did (RPBE in 4, and rev-vdW-DF2 in 2 if every adsorbate crowds every other), and wrongly in 3 of the 11 that didn't. It was off by 78 K (16%; +58 K) in 18 lowest reported temperatures of growth, against 47 K for guessing, and by 267 K (50%; +255 K) in 8 of decomposition, or 126 K (24%; +37 K) with graphite, against 86 K. Temperatures outside 50 to 650 °C count as those ends, and without graphite 9 of the 15 precursors didn't decompose below 650 °C. Most of the processes that grew the metal burn the ligands of Ru, Rh or Ir, and none confirms the model's growth from a chloride, or of a silicide or an aluminide. The model also missed our pass mark on published processes for Co, Cu, Ni, Pt, W and four nitrides, with no silicide or aluminide among them. They were listed beforehand, but the model was then changed after runs on closely related cycles, and a few weren't calculated. In rev-vdW-DF2 it grew the metal in 13 of 15 that did (7 if every adsorbate crowds every other, and 4 in RPBE), though two of those were only a Cu precursor's own decomposition. The count stayed at 13 until more of nitrogen's steps were added, which made it 14, but that came after these results had been seen, so the gain is no test. It grew the metal in just 2 of 12 more that had been set aside as poorer tests. It grew a conducting nitride in 2 of 10 that did, and only from 450 °C. Of 28 that gave an oxide, another nitride or nothing, it wrongly grew the conductor in 11 (4 with that crowding), and nothing in 14. With O₂ or O₃ as the only co-reactant, all 12 processes of Co, Cu, Ni and W really gave oxides, but it gave the metal in 7. It was off by a mean 122 K (23% of the absolute temperature; +89 K with its sign) in 11 lowest reported temperatures of growth, most of all on the nitrides, against 79 K for guessing their median. In 11 temperatures of decomposition, many only bounds and none on Cu or Ni, it was off by 264 K (51%; +264 K), or 135 K (26%; +84 K) with graphite, against 66 K. Those figures count as 650 °C the 2 that didn't grow below that, and the 7 that didn't decompose (1 with graphite)."], "members": [{"member": "MnP-type RhSi(011)", "note": "Any metal from the precursor by itself grows at this compound face's rates, though it would soon cover the face, so such growth may be false. As the precursor lands, a ligand already lets go of much of its hold on the metal, so its binding includes that, and its first barriers aren't those of the whole molecule. Whether a search finds such a form is partly chance, and can make similar precursors' binding differ by over 2 eV. The precursor's carbon has no sink in the model's main runs, so any that stays shuts the face, and limits the growth by assumption. A lack of deposition by the precursor alone, or a window's upper end, is therefore no sign that it's stable. In the other limit, if its carbon can also become graphite with no barrier, which may be too easy, the precursor alone first goes on depositing at 175 °C in rev-vdW-DF2. Only bare C atoms and chains become graphite, so any other fragments can jam the face, and delay that by over 100 K.", "rev-vdW-DF2": 448.0, "r²SCAN+rVV10": 473.0, "optB88-vdW": 423.0, "RPBE": 473.0}, {"member": "Rh(111)", "note": "The precursor's carbon has no sink in the model's main runs, so any that stays shuts the face, and limits the growth by assumption. A lack of deposition by the precursor alone, or a window's upper end, is therefore no sign that it's stable. In the other limit, if its carbon can also become graphite with no barrier, which may be too easy, the precursor alone first goes on depositing at 275 °C in rev-vdW-DF2. Only bare C atoms and chains become graphite, so any other fragments can jam the face, and delay that by over 100 K.", "rev-vdW-DF2": 548.0, "r²SCAN+rVV10": 573.0, "optB88-vdW": 548.0, "RPBE": 373.0}], "agreement": {"margin": 25.0, "all methods but RPBE": {"on_each_member's_sign": {"agree": 2, "disagree": 0}, "on_each_pair's_order": {"agree": 1, "disagree": 0}}, "all methods": {"on_each_member's_sign": {"agree": 2, "disagree": 0}, "on_each_pair's_order": {"agree": 0, "disagree": 1}}, "r²SCAN+rVV10 against rev-vdW-DF2": {"on_each_member's_sign": {"agree": 2, "disagree": 0}, "on_each_pair's_order": {"agree": 1, "disagree": 0}, "mean_difference": 25.0, "mean_absolute_difference_as_percent_of_the_mean_size": 5.0, "mean_absolute_difference_in_changes_between_members_as_percent_of_their_mean_size": 0.0}, "optB88-vdW against rev-vdW-DF2": {"on_each_member's_sign": {"agree": 2, "disagree": 0}, "on_each_pair's_order": {"agree": 1, "disagree": 0}, "mean_difference": -12.5, "mean_absolute_difference_as_percent_of_the_mean_size": 2.5, "mean_absolute_difference_in_changes_between_members_as_percent_of_their_mean_size": 25.0}, "RPBE against rev-vdW-DF2": {"on_each_member's_sign": {"agree": 2, "disagree": 0}, "on_each_pair's_order": {"agree": 0, "disagree": 1}, "mean_difference": -75.0, "mean_absolute_difference_as_percent_of_the_mean_size": 20.1, "mean_absolute_difference_in_changes_between_members_as_percent_of_their_mean_size": 200.0}}}, {"quantity": "the lowest temperature at which one dose of the precursor by itself leaves a C atom a nm² in broken ligands, in K", "methods_and_checks": ["Our own mean-field simulations of thermal ALD on one face of the film, every 25 °C from 50 to 650 °C, with rate constants from plane-wave DFT: rev-vdW-DF2's structures and vibrations, and each functional's single points. Doses are 10 Pa of the precursor for 2 s and 100 Pa of each co-reactant for 10 s. optB88-vdW is close kin to rev-vdW-DF2, and RPBE has no dispersion, which can give a molecule a false barrier to landing. The model has only the film's own surface and buries free carbon only where a quantity says so, so it can miss the decomposition that ends a real window. It assumes that by-products never return, so that an uphill cycle can run, that a dose of Si or B limits itself, and that just one layer of a compound film can react in a cycle, and mixes freely. It also assumes that H and a co-reactant's own species don't crowd the precursor's, though in DFT's layers they do. Many windows rest on that, so a note gives rev-vdW-DF2's value with shared crowding where it differs. Each cycle has its own list of steps, whose choice can change a carbon-bearing precursor's growth hundreds of times, and decide whether there is any. A full layer can jam, since a step's products need their whole size in it, which can give a false lack of growth. Growth can be very sensitive to those sizes: making one residue 7% smaller cut one cycle's a hundredfold, and giving fragments that differ only in H their own sizes, in place of one, moved some onsets by over 200 K, in several functionals alike. Growth counts as the film's where it's near its composition, the precursor doesn't go on depositing with its residues, and no one foreign solid stays favoured, with over one atom a nm² of its foreign elements on the face, through all the doses (in unlimited growth, the precursor's) of the last cycle, or of most of the last ones where they swing. One usually is after some dose, so a real film may be impure. Growth doesn't count as self-limited where a longer dose of the precursor, or of a co-reactant with Al or Zn, was found to raise the deposit steeply, to several layers. All four functionals put every checked deposition from a halide, a carbonyl or RuO4 too far uphill, by about half of its enthalpy's mean size, so a lack of growth, or etching, may be false even where they agree. This model missed our pass mark against published processes (70% of each outcome right, and temperatures within 50 K, better than guessing their median and 75% in order). So did an earlier version, whose cases guided its changes. It ran at its own doses, on flat faces, and is fitted to no case, but wasn't built blind to any. Growth counted, self-limited or not, at any temperature that the paper tried, unless one foreign solid stayed favoured. The figures are rev-vdW-DF2's. Its new cases are too few for a pass. Of 6 processes that grew the metal, it grew it in 3, but all of those are just old cases with one more dose. In 6 that grew an oxide or a nitride, it grew no metal, but nothing else either. For 7 precursors, its temperatures of decomposition were a mean 219 K from the published ones (42% of the absolute temperature; +162 K with its sign), or 120 K (23%; +40 K) if their carbon can become graphite, against 85 K for guessing their median. Many of the published ones are only upper bounds, and one is disputed. On the old cases, which are no test of the changes, it grew the metal in 19 of the 24 that did (RPBE in 4, and rev-vdW-DF2 in 2 if every adsorbate crowds every other), and wrongly in 3 of the 11 that didn't. It was off by 78 K (16%; +58 K) in 18 lowest reported temperatures of growth, against 47 K for guessing, and by 267 K (50%; +255 K) in 8 of decomposition, or 126 K (24%; +37 K) with graphite, against 86 K. Temperatures outside 50 to 650 °C count as those ends, and without graphite 9 of the 15 precursors didn't decompose below 650 °C. Most of the processes that grew the metal burn the ligands of Ru, Rh or Ir, and none confirms the model's growth from a chloride, or of a silicide or an aluminide. The model also missed our pass mark on published processes for Co, Cu, Ni, Pt, W and four nitrides, with no silicide or aluminide among them. They were listed beforehand, but the model was then changed after runs on closely related cycles, and a few weren't calculated. In rev-vdW-DF2 it grew the metal in 13 of 15 that did (7 if every adsorbate crowds every other, and 4 in RPBE), though two of those were only a Cu precursor's own decomposition. The count stayed at 13 until more of nitrogen's steps were added, which made it 14, but that came after these results had been seen, so the gain is no test. It grew the metal in just 2 of 12 more that had been set aside as poorer tests. It grew a conducting nitride in 2 of 10 that did, and only from 450 °C. Of 28 that gave an oxide, another nitride or nothing, it wrongly grew the conductor in 11 (4 with that crowding), and nothing in 14. With O₂ or O₃ as the only co-reactant, all 12 processes of Co, Cu, Ni and W really gave oxides, but it gave the metal in 7. It was off by a mean 122 K (23% of the absolute temperature; +89 K with its sign) in 11 lowest reported temperatures of growth, most of all on the nitrides, against 79 K for guessing their median. In 11 temperatures of decomposition, many only bounds and none on Cu or Ni, it was off by 264 K (51%; +264 K), or 135 K (26%; +84 K) with graphite, against 66 K. Those figures count as 650 °C the 2 that didn't grow below that, and the 7 that didn't decompose (1 with graphite)."], "members": [{"member": "MnP-type RhSi(011)", "note": "Perhaps lower in rev-vdW-DF2, r²SCAN+rVV10, optB88-vdW and RPBE. With shared crowding, 423 K. Any metal from the precursor by itself grows at this compound face's rates, though it would soon cover the face, so such growth may be false. As the precursor lands, a ligand already lets go of much of its hold on the metal, so its binding includes that, and its first barriers aren't those of the whole molecule. Whether a search finds such a form is partly chance, and can make similar precursors' binding differ by over 2 eV. The precursor's carbon has no sink in the model's main runs, so any that stays shuts the face, and limits the growth by assumption. A lack of deposition by the precursor alone, or a window's upper end, is therefore no sign that it's stable. In the other limit, if its carbon can also become graphite with no barrier, which may be too easy, the precursor alone first goes on depositing at 175 °C in rev-vdW-DF2. Only bare C atoms and chains become graphite, so any other fragments can jam the face, and delay that by over 100 K.", "rev-vdW-DF2": 323.0, "r²SCAN+rVV10": 323.0, "optB88-vdW": 323.0, "RPBE": 323.0}, {"member": "Rh(111)", "note": "Perhaps lower in rev-vdW-DF2, r²SCAN+rVV10, optB88-vdW and RPBE. The precursor's carbon has no sink in the model's main runs, so any that stays shuts the face, and limits the growth by assumption. A lack of deposition by the precursor alone, or a window's upper end, is therefore no sign that it's stable. In the other limit, if its carbon can also become graphite with no barrier, which may be too easy, the precursor alone first goes on depositing at 275 °C in rev-vdW-DF2. Only bare C atoms and chains become graphite, so any other fragments can jam the face, and delay that by over 100 K.", "rev-vdW-DF2": 323.0, "r²SCAN+rVV10": 323.0, "optB88-vdW": 323.0, "RPBE": 323.0}], "agreement": {"margin": 25.0, "all methods but RPBE": {"on_each_member's_sign": {"agree": 2, "disagree": 0}, "on_each_pair's_order": {"agree": 0, "disagree": 0, "too_close_to_tell": 1}}, "all methods": {"on_each_member's_sign": {"agree": 2, "disagree": 0}, "on_each_pair's_order": {"agree": 0, "disagree": 0, "too_close_to_tell": 1}}, "r²SCAN+rVV10 against rev-vdW-DF2": {"on_each_member's_sign": {"agree": 2, "disagree": 0}, "on_each_pair's_order": {"agree": 0, "disagree": 0, "too_close_to_tell": 1}, "mean_difference": 0.0, "mean_absolute_difference_as_percent_of_the_mean_size": 0.0, "mean_absolute_difference_in_changes_between_members_as_percent_of_their_mean_size": null}, "optB88-vdW against rev-vdW-DF2": {"on_each_member's_sign": {"agree": 2, "disagree": 0}, "on_each_pair's_order": {"agree": 0, "disagree": 0, "too_close_to_tell": 1}, "mean_difference": 0.0, "mean_absolute_difference_as_percent_of_the_mean_size": 0.0, "mean_absolute_difference_in_changes_between_members_as_percent_of_their_mean_size": null}, "RPBE against rev-vdW-DF2": {"on_each_member's_sign": {"agree": 2, "disagree": 0}, "on_each_pair's_order": {"agree": 0, "disagree": 0, "too_close_to_tell": 1}, "mean_difference": 0.0, "mean_absolute_difference_as_percent_of_the_mean_size": 0.0, "mean_absolute_difference_in_changes_between_members_as_percent_of_their_mean_size": null}}}, {"quantity": "the lowest temperature at which the precursor by itself goes on depositing if its carbon can also become graphite with no barrier, in K", "methods_and_checks": ["Our own mean-field simulations of thermal ALD on one face of the film, every 25 °C from 50 to 650 °C, with rate constants from plane-wave DFT: rev-vdW-DF2's structures and vibrations, and each functional's single points. Doses are 10 Pa of the precursor for 2 s and 100 Pa of each co-reactant for 10 s. optB88-vdW is close kin to rev-vdW-DF2, and RPBE has no dispersion, which can give a molecule a false barrier to landing. The model has only the film's own surface and buries free carbon only where a quantity says so, so it can miss the decomposition that ends a real window. It assumes that by-products never return, so that an uphill cycle can run, that a dose of Si or B limits itself, and that just one layer of a compound film can react in a cycle, and mixes freely. It also assumes that H and a co-reactant's own species don't crowd the precursor's, though in DFT's layers they do. Many windows rest on that, so a note gives rev-vdW-DF2's value with shared crowding where it differs. Each cycle has its own list of steps, whose choice can change a carbon-bearing precursor's growth hundreds of times, and decide whether there is any. A full layer can jam, since a step's products need their whole size in it, which can give a false lack of growth. Growth can be very sensitive to those sizes: making one residue 7% smaller cut one cycle's a hundredfold, and giving fragments that differ only in H their own sizes, in place of one, moved some onsets by over 200 K, in several functionals alike. Growth counts as the film's where it's near its composition, the precursor doesn't go on depositing with its residues, and no one foreign solid stays favoured, with over one atom a nm² of its foreign elements on the face, through all the doses (in unlimited growth, the precursor's) of the last cycle, or of most of the last ones where they swing. One usually is after some dose, so a real film may be impure. Growth doesn't count as self-limited where a longer dose of the precursor, or of a co-reactant with Al or Zn, was found to raise the deposit steeply, to several layers. All four functionals put every checked deposition from a halide, a carbonyl or RuO4 too far uphill, by about half of its enthalpy's mean size, so a lack of growth, or etching, may be false even where they agree. This model missed our pass mark against published processes (70% of each outcome right, and temperatures within 50 K, better than guessing their median and 75% in order). So did an earlier version, whose cases guided its changes. It ran at its own doses, on flat faces, and is fitted to no case, but wasn't built blind to any. Growth counted, self-limited or not, at any temperature that the paper tried, unless one foreign solid stayed favoured. The figures are rev-vdW-DF2's. Its new cases are too few for a pass. Of 6 processes that grew the metal, it grew it in 3, but all of those are just old cases with one more dose. In 6 that grew an oxide or a nitride, it grew no metal, but nothing else either. For 7 precursors, its temperatures of decomposition were a mean 219 K from the published ones (42% of the absolute temperature; +162 K with its sign), or 120 K (23%; +40 K) if their carbon can become graphite, against 85 K for guessing their median. Many of the published ones are only upper bounds, and one is disputed. On the old cases, which are no test of the changes, it grew the metal in 19 of the 24 that did (RPBE in 4, and rev-vdW-DF2 in 2 if every adsorbate crowds every other), and wrongly in 3 of the 11 that didn't. It was off by 78 K (16%; +58 K) in 18 lowest reported temperatures of growth, against 47 K for guessing, and by 267 K (50%; +255 K) in 8 of decomposition, or 126 K (24%; +37 K) with graphite, against 86 K. Temperatures outside 50 to 650 °C count as those ends, and without graphite 9 of the 15 precursors didn't decompose below 650 °C. Most of the processes that grew the metal burn the ligands of Ru, Rh or Ir, and none confirms the model's growth from a chloride, or of a silicide or an aluminide. The model also missed our pass mark on published processes for Co, Cu, Ni, Pt, W and four nitrides, with no silicide or aluminide among them. They were listed beforehand, but the model was then changed after runs on closely related cycles, and a few weren't calculated. In rev-vdW-DF2 it grew the metal in 13 of 15 that did (7 if every adsorbate crowds every other, and 4 in RPBE), though two of those were only a Cu precursor's own decomposition. The count stayed at 13 until more of nitrogen's steps were added, which made it 14, but that came after these results had been seen, so the gain is no test. It grew the metal in just 2 of 12 more that had been set aside as poorer tests. It grew a conducting nitride in 2 of 10 that did, and only from 450 °C. Of 28 that gave an oxide, another nitride or nothing, it wrongly grew the conductor in 11 (4 with that crowding), and nothing in 14. With O₂ or O₃ as the only co-reactant, all 12 processes of Co, Cu, Ni and W really gave oxides, but it gave the metal in 7. It was off by a mean 122 K (23% of the absolute temperature; +89 K with its sign) in 11 lowest reported temperatures of growth, most of all on the nitrides, against 79 K for guessing their median. In 11 temperatures of decomposition, many only bounds and none on Cu or Ni, it was off by 264 K (51%; +264 K), or 135 K (26%; +84 K) with graphite, against 66 K. Those figures count as 650 °C the 2 that didn't grow below that, and the 7 that didn't decompose (1 with graphite)."], "members": [{"member": "MnP-type RhSi(011)", "note": "Any metal from the precursor by itself grows at this compound face's rates, though it would soon cover the face, so such growth may be false. As the precursor lands, a ligand already lets go of much of its hold on the metal, so its binding includes that, and its first barriers aren't those of the whole molecule. Whether a search finds such a form is partly chance, and can make similar precursors' binding differ by over 2 eV. The precursor's carbon has no sink in the model's main runs, so any that stays shuts the face, and limits the growth by assumption. A lack of deposition by the precursor alone, or a window's upper end, is therefore no sign that it's stable. In the other limit, if its carbon can also become graphite with no barrier, which may be too easy, the precursor alone first goes on depositing at 175 °C in rev-vdW-DF2. Only bare C atoms and chains become graphite, so any other fragments can jam the face, and delay that by over 100 K.", "rev-vdW-DF2": 448.0, "r²SCAN+rVV10": 473.0, "optB88-vdW": 423.0, "RPBE": 473.0}, {"member": "Rh(111)", "note": "The precursor's carbon has no sink in the model's main runs, so any that stays shuts the face, and limits the growth by assumption. A lack of deposition by the precursor alone, or a window's upper end, is therefore no sign that it's stable. In the other limit, if its carbon can also become graphite with no barrier, which may be too easy, the precursor alone first goes on depositing at 275 °C in rev-vdW-DF2. Only bare C atoms and chains become graphite, so any other fragments can jam the face, and delay that by over 100 K.", "rev-vdW-DF2": 548.0, "r²SCAN+rVV10": 573.0, "optB88-vdW": 548.0, "RPBE": 373.0}], "agreement": {"margin": 25.0, "all methods but RPBE": {"on_each_member's_sign": {"agree": 2, "disagree": 0}, "on_each_pair's_order": {"agree": 1, "disagree": 0}}, "all methods": {"on_each_member's_sign": {"agree": 2, "disagree": 0}, "on_each_pair's_order": {"agree": 0, "disagree": 1}}, "r²SCAN+rVV10 against rev-vdW-DF2": {"on_each_member's_sign": {"agree": 2, "disagree": 0}, "on_each_pair's_order": {"agree": 1, "disagree": 0}, "mean_difference": 25.0, "mean_absolute_difference_as_percent_of_the_mean_size": 5.0, "mean_absolute_difference_in_changes_between_members_as_percent_of_their_mean_size": 0.0}, "optB88-vdW against rev-vdW-DF2": {"on_each_member's_sign": {"agree": 2, "disagree": 0}, "on_each_pair's_order": {"agree": 1, "disagree": 0}, "mean_difference": -12.5, "mean_absolute_difference_as_percent_of_the_mean_size": 2.5, "mean_absolute_difference_in_changes_between_members_as_percent_of_their_mean_size": 25.0}, "RPBE against rev-vdW-DF2": {"on_each_member's_sign": {"agree": 2, "disagree": 0}, "on_each_pair's_order": {"agree": 0, "disagree": 1}, "mean_difference": -75.0, "mean_absolute_difference_as_percent_of_the_mean_size": 20.1, "mean_absolute_difference_in_changes_between_members_as_percent_of_their_mean_size": 200.0}}}, {"quantity": "the width of the film's window of self-limited growth up to 400 °C, in K (25 for each temperature in it)", "methods_and_checks": ["Our own mean-field simulations of thermal ALD on one face of the film, every 25 °C from 50 to 650 °C, with rate constants from plane-wave DFT: rev-vdW-DF2's structures and vibrations, and each functional's single points. Doses are 10 Pa of the precursor for 2 s and 100 Pa of each co-reactant for 10 s. optB88-vdW is close kin to rev-vdW-DF2, and RPBE has no dispersion, which can give a molecule a false barrier to landing. The model has only the film's own surface and buries free carbon only where a quantity says so, so it can miss the decomposition that ends a real window. It assumes that by-products never return, so that an uphill cycle can run, that a dose of Si or B limits itself, and that just one layer of a compound film can react in a cycle, and mixes freely. It also assumes that H and a co-reactant's own species don't crowd the precursor's, though in DFT's layers they do. Many windows rest on that, so a note gives rev-vdW-DF2's value with shared crowding where it differs. Each cycle has its own list of steps, whose choice can change a carbon-bearing precursor's growth hundreds of times, and decide whether there is any. A full layer can jam, since a step's products need their whole size in it, which can give a false lack of growth. Growth can be very sensitive to those sizes: making one residue 7% smaller cut one cycle's a hundredfold, and giving fragments that differ only in H their own sizes, in place of one, moved some onsets by over 200 K, in several functionals alike. Growth counts as the film's where it's near its composition, the precursor doesn't go on depositing with its residues, and no one foreign solid stays favoured, with over one atom a nm² of its foreign elements on the face, through all the doses (in unlimited growth, the precursor's) of the last cycle, or of most of the last ones where they swing. One usually is after some dose, so a real film may be impure. Growth doesn't count as self-limited where a longer dose of the precursor, or of a co-reactant with Al or Zn, was found to raise the deposit steeply, to several layers. All four functionals put every checked deposition from a halide, a carbonyl or RuO4 too far uphill, by about half of its enthalpy's mean size, so a lack of growth, or etching, may be false even where they agree. This model missed our pass mark against published processes (70% of each outcome right, and temperatures within 50 K, better than guessing their median and 75% in order). So did an earlier version, whose cases guided its changes. It ran at its own doses, on flat faces, and is fitted to no case, but wasn't built blind to any. Growth counted, self-limited or not, at any temperature that the paper tried, unless one foreign solid stayed favoured. The figures are rev-vdW-DF2's. Its new cases are too few for a pass. Of 6 processes that grew the metal, it grew it in 3, but all of those are just old cases with one more dose. In 6 that grew an oxide or a nitride, it grew no metal, but nothing else either. For 7 precursors, its temperatures of decomposition were a mean 219 K from the published ones (42% of the absolute temperature; +162 K with its sign), or 120 K (23%; +40 K) if their carbon can become graphite, against 85 K for guessing their median. Many of the published ones are only upper bounds, and one is disputed. On the old cases, which are no test of the changes, it grew the metal in 19 of the 24 that did (RPBE in 4, and rev-vdW-DF2 in 2 if every adsorbate crowds every other), and wrongly in 3 of the 11 that didn't. It was off by 78 K (16%; +58 K) in 18 lowest reported temperatures of growth, against 47 K for guessing, and by 267 K (50%; +255 K) in 8 of decomposition, or 126 K (24%; +37 K) with graphite, against 86 K. Temperatures outside 50 to 650 °C count as those ends, and without graphite 9 of the 15 precursors didn't decompose below 650 °C. Most of the processes that grew the metal burn the ligands of Ru, Rh or Ir, and none confirms the model's growth from a chloride, or of a silicide or an aluminide. The model also missed our pass mark on published processes for Co, Cu, Ni, Pt, W and four nitrides, with no silicide or aluminide among them. They were listed beforehand, but the model was then changed after runs on closely related cycles, and a few weren't calculated. In rev-vdW-DF2 it grew the metal in 13 of 15 that did (7 if every adsorbate crowds every other, and 4 in RPBE), though two of those were only a Cu precursor's own decomposition. The count stayed at 13 until more of nitrogen's steps were added, which made it 14, but that came after these results had been seen, so the gain is no test. It grew the metal in just 2 of 12 more that had been set aside as poorer tests. It grew a conducting nitride in 2 of 10 that did, and only from 450 °C. Of 28 that gave an oxide, another nitride or nothing, it wrongly grew the conductor in 11 (4 with that crowding), and nothing in 14. With O₂ or O₃ as the only co-reactant, all 12 processes of Co, Cu, Ni and W really gave oxides, but it gave the metal in 7. It was off by a mean 122 K (23% of the absolute temperature; +89 K with its sign) in 11 lowest reported temperatures of growth, most of all on the nitrides, against 79 K for guessing their median. In 11 temperatures of decomposition, many only bounds and none on Cu or Ni, it was off by 264 K (51%; +264 K), or 135 K (26%; +84 K) with graphite, against 66 K. Those figures count as 650 °C the 2 that didn't grow below that, and the 7 that didn't decompose (1 with graphite)."], "members": [{"member": "MnP-type RhSi(011)", "note": "Any metal from the precursor by itself grows at this compound face's rates, though it would soon cover the face, so such growth may be false. As the precursor lands, a ligand already lets go of much of its hold on the metal, so its binding includes that, and its first barriers aren't those of the whole molecule. Whether a search finds such a form is partly chance, and can make similar precursors' binding differ by over 2 eV. The precursor's carbon has no sink in the model's main runs, so any that stays shuts the face, and limits the growth by assumption. A lack of deposition by the precursor alone, or a window's upper end, is therefore no sign that it's stable. In the other limit, if its carbon can also become graphite with no barrier, which may be too easy, the precursor alone first goes on depositing at 175 °C in rev-vdW-DF2. Only bare C atoms and chains become graphite, so any other fragments can jam the face, and delay that by over 100 K. Growth counts as self-limited at 200 °C in RPBE, though it's unlimited at a lower temperature. Only thresholds tell the two apart, so it may still rise in step with the dose.", "rev-vdW-DF2": 0.0, "r²SCAN+rVV10": 0.0, "optB88-vdW": 0.0, "RPBE": 0.0}, {"member": "Rh(111)", "note": "The precursor's carbon has no sink in the model's main runs, so any that stays shuts the face, and limits the growth by assumption. A lack of deposition by the precursor alone, or a window's upper end, is therefore no sign that it's stable. In the other limit, if its carbon can also become graphite with no barrier, which may be too easy, the precursor alone first goes on depositing at 275 °C in rev-vdW-DF2. Only bare C atoms and chains become graphite, so any other fragments can jam the face, and delay that by over 100 K. Growth counts as self-limited at 300 °C in rev-vdW-DF2; 150 to 375 °C in RPBE, though it's unlimited at a lower temperature. Only thresholds tell the two apart, so it may still rise in step with the dose.", "rev-vdW-DF2": 0.0, "r²SCAN+rVV10": 0.0, "optB88-vdW": 0.0, "RPBE": 0.0}], "agreement": {"margin": 25.0, "all methods but RPBE": {"on_each_member's_sign": {"agree": 0, "disagree": 0, "too_close_to_tell": 2}, "on_each_pair's_order": {"agree": 0, "disagree": 0, "too_close_to_tell": 1}}, "all methods": {"on_each_member's_sign": {"agree": 0, "disagree": 0, "too_close_to_tell": 2}, "on_each_pair's_order": {"agree": 0, "disagree": 0, "too_close_to_tell": 1}}, "r²SCAN+rVV10 against rev-vdW-DF2": {"on_each_member's_sign": {"agree": 0, "disagree": 0, "too_close_to_tell": 2}, "on_each_pair's_order": {"agree": 0, "disagree": 0, "too_close_to_tell": 1}, "mean_difference": 0.0, "mean_absolute_difference_as_percent_of_the_mean_size": null, "mean_absolute_difference_in_changes_between_members_as_percent_of_their_mean_size": null}, "optB88-vdW against rev-vdW-DF2": {"on_each_member's_sign": {"agree": 0, "disagree": 0, "too_close_to_tell": 2}, "on_each_pair's_order": {"agree": 0, "disagree": 0, "too_close_to_tell": 1}, "mean_difference": 0.0, "mean_absolute_difference_as_percent_of_the_mean_size": null, "mean_absolute_difference_in_changes_between_members_as_percent_of_their_mean_size": null}, "RPBE against rev-vdW-DF2": {"on_each_member's_sign": {"agree": 0, "disagree": 0, "too_close_to_tell": 2}, "on_each_pair's_order": {"agree": 0, "disagree": 0, "too_close_to_tell": 1}, "mean_difference": 0.0, "mean_absolute_difference_as_percent_of_the_mean_size": null, "mean_absolute_difference_in_changes_between_members_as_percent_of_their_mean_size": null}}}]}